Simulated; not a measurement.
{"formula": "FrAgHfTe3", "space_group": "P2_1/m", "property": "Bader charges", "method": {"name": "r²SCAN+rVV10, with Bader's analysis of the density", "program": "our DFT code", "known_error": "In our tests on over 100 crystals, our DFT code's and VASP's mean charges of an element differed by 0.01 e in the median, and by about 0.3 e at most, in perchlorates, where our DFT code's match a calculation with all the electrons."}, "notes": ["Sites are numbered by element in the order of the structure's list, and are given only where an element's atoms differ by 0.05 e or more.", "A Bader charge is not an oxidation state: in a salt it's usually smaller, and in an alloy it also counts how the atoms share the space.", "Our own script averages the atoms' charges, and gives any maximum of the density on a bond between two like atoms of a non-metal or metalloid to those atoms.", "The values leave out spin–orbit coupling.", "The remaining notes are on the crystal's structure and ground state.", "Nearly all the compounds of Fr from which the hull is built are copies of like elements' compounds, so a missing competing phase is likelier than usual.", "r²SCAN+rVV10 puts Cu's and Ag's filled d levels too high, so such a compound's gap is typically 0.6 to 1.1 eV too narrow, and can close.", "With spin–orbit coupling a gap in r²SCAN+rVV10 is usually too narrow, so it needn't be nearer the real one than the gap without."], "structure": {"cell": {"a": 9.695, "b": 4.238, "c": 11.072, "beta": 114.5}, "sites": [["Fr", "2e", 0.2496, 0.25, 0.275], ["Ag", "2e", 0.0728, 0.25, 0.6002], ["Hf", "2e", 0.6929, 0.25, 0.1629], ["Te", "2e", 0.1167, 0.25, 0.8657], ["Te", "2e", 0.53, 0.25, 0.8707], ["Te", "2e", 0.751, 0.25, 0.4338]], "relaxed_in": "r²SCAN+rVV10", "starting_structure": "a guess, made by putting other elements into another crystal's structure, with its cell estimated from like compounds, by learned potentials and a fit to DFT's volumes"}, "values": {"mean_charges_e": {"Fr": 0.78, "Ag": 0.06, "Hf": 1.86, "Te": -0.9}, "charges_of_unlike_sites_e": {"Te1": -0.94, "Te2": -1.03, "Te3": -0.73}, "mean_basin_volumes_Å3": {"Fr": 43.1, "Ag": 21.4, "Hf": 15.1, "Te": 42.0}}, "ground_state": {"method": "r²SCAN+rVV10", "program": "our DFT code", "energy_above_hull_meV_per_atom": 0, "magnetic_order": "none"}, "run_times": {"this_property": ["Our DFT code, r²SCAN+rVV10 single point with Bader charges (12 atoms, 120 k-points): 34 s on 16 vCPUs (Intel Xeon)."]}}